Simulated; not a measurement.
{"material": "Pnma PtGe(101) on R-3c Al₂O₃(01-12)", "family": "metals on semiconductors and insulators", "design": {"substrate": "Al2O3", "film": "PtGe", "fit": 1}, "method": "One abrupt interface between two stoichiometric slabs in vacuum, at 0 K, with the film strained to the substrate. Indices are on the axes of each space group's standard setting. Each crystal was relaxed beforehand in r²SCAN+rVV10 in VASP. The learned potential PET-MAD ranked its faces and endings, and with D3 chose the arrangement, and but for magnetic metals and some other magnets set the film's thinning and inner displacements and each slab's far face, which DFT holds as they are. r²SCAN+rVV10 in our DFT code (PAW, 480 eV, dipole correction) relaxed up to 6 Å on each side of the interface, and the same atoms of each slab alone, for up to three pairs of endings. The values are those of the pair with the highest work of separation less the cost of its two cuts, which is the potential's less what the bare slabs gain in DFT. Band edges are those of the unstrained bulk crystals in HSE06, plus any spin–orbit shift from r²SCAN in VASP, lined up by the atoms' potentials in each slab's middle, and followed to the interface along any field there.", "check_against_measurements": {"summary": "The barriers were compared with published measurements on 249 pairs, whatever face was measured and with a pair's two barriers related by its measured gap, and were 0.45 eV off for electrons and 0.53 for holes (root mean square), with the largest misses on wide gaps. Their differences between two substrates under one metal beat predicting none, though for electrons only narrowly without the gaps of over 5 eV, but those between two metals on one substrate didn't: they were 0.44 eV off against 0.38, though 70% of those measured at 0.2 eV or more had the right sign. The works were compared with those of 62 pairs, mostly from liquid drops on ceramics or glass and then raised by 28% (the median by which the solid metals' calculated surface energies exceed their liquids' measured surface tensions), and were 0.76 J/m² too high on average, most of all on nitrides, SiC and diamond, and their differences were worse than predicting none (1.04 against 0.54 J/m²). The dipole is unchecked. Where two metals' barriers were calculated to differ by 0.65 eV or more, the measured difference was typically a third of that, so a ranking of metals is the calculation's, and may not hold in real contacts. The 25 electron barriers that were calculated at 0.6 eV or less, with 1.5 eV or more for holes, were 0.5 eV too low on average. About a fifth of the library was added after this comparison: most of its magnets, ordered alloys and semimetals, every crystal of over 24 atoms, and those with Pr, Nd or a noble gas. Eleven electron barriers with those metals, seven of them Cr's, were then 0.77 eV off, or 0.43 without Cr on BN, which was 2.2 eV too low. Three more were stopped unfinished.", "properties": {"electron barrier": {"bar": "missed, with an error in a change of substrate of 0.63 eV, against a bar of 0.40 and 1.31 for predicting no change", "least_change_taken_as_resolved": "0.65 eV"}, "hole barrier": {"bar": "missed, with an error in a change of substrate of 0.80 eV, against a bar of 0.40 and 1.71 for predicting no change", "least_change_taken_as_resolved": "0.8 eV"}}, "failed": {"a barrier's change between two metals on one substrate": "an error of 0.44 eV, against a bar of 0.40 and 0.38 for predicting no change", "work of separation": "an error in a change of 1.04 J/m², against a bar of 0.45 and 0.54 for predicting no change"}}, "known_limit": "Against measurements of liquid metals on crystals with a gap, this method's works of separation did worse than predicting no change. They are those of ideal, clean faces, and can be many times the measured ones, above all on diamond, SiC and nitrides. Our DFT code often warns that a k-mesh, which is shifted off Γ, lacks the crystal's symmetry. For 107 bulk crystals with that warning, the HSE06 gaps were within 0.1 eV of VASP's. Its effect on the slabs is untested.", "warnings": ["Nothing tests how far the two crystals would react in time, or whether this interface could be grown. Other faces, endings or oxygen contents can give very different values."], "substrate": {"formula": "Al2O3", "space_group": "R-3c", "lattice_lengths_A": [4.749, 4.749, 12.952], "face": "(01-12)", "cells_in_the_ending": 1, "outer_planes_before_relaxing": "O₂, Al₂ at 0.4 Å, O₂ at 1.1 Å, Al₂ at 1.8 Å", "on_the_relaxed_bare_face": "each element's outermost atom lies at a depth of 0.0 Å for O and 0.4 Å for Al", "hse06_gap_eV": 8.2, "r2scan_rvv10_gap_without_spin_orbit_coupling_eV": 7.18, "spin_orbit_coupling_included": false, "bare_ionisation_energy_eV": 8.26, "bare_electron_affinity_eV": 0.06}, "film": {"formula": "PtGe", "space_group": "Pnma", "lattice_lengths_A": [5.757, 3.713, 6.092], "face": "(101)", "cells_in_the_ending": 1, "outer_planes_before_relaxing": "Pt₂Ge, Ge at 0.9 Å, Ge at 1.7 Å, Pt₂Ge at 2.5 Å", "on_the_relaxed_bare_face": "each element's outermost atom lies at a depth of 0.0 Å for Ge and 0.2 Å for Pt", "note": "The lattice lengths are the unstrained crystal's, and the bare levels the strained film's.", "bare_work_function_eV": 4.97}, "fit": "3 cells of PtGe(101) on 4 of Al₂O₃(01-12), with [1-1-1] along [2-1-10], in 97.2 Å² and 272 atoms; the film is strained by +3.6% and +0.4% in the plane and −1.4% along its normal", "values": {"electron_barrier_eV": 4.24, "hole_barrier_eV": 3.96, "work_of_separation_J_per_m2": 1.08, "shortest_distance_across_A": 1.96, "interface_dipole_eV": 0.67}, "standard_errors": {}, "definitions": {"electron_barrier_eV": "The substrate's conduction edge less the Fermi level.", "hole_barrier_eV": "The Fermi level less the substrate's valence edge.", "work_of_separation_J_per_m2": "The energy to part the interface into two relaxed slabs, with the film still strained.", "shortest_distance_across_A": "The shortest distance between an atom of the substrate and one of the film.", "interface_dipole_eV": "How far joining raises the film's levels against the substrate's, from where a common vacuum level puts them."}, "search": ["the learned potential PET-MAD, with D3's dispersion, relaxed 32 placings of 2 pairs of endings, and has a work of separation of 1.08 J/m² for this one", "Al₂O₃ ends, before relaxing and in one cell of its face, in O₂, Al₂ at 0.4 Å, O₂ at 1.1 Å, Al₂ at 1.8 Å", "PtGe ends, before relaxing and in one cell of its face, in Pt₂Ge, Ge at 0.9 Å, Ge at 1.7 Å, Pt₂Ge at 2.5 Å"], "other_endings": ["in the same DFT with PtGe ending in Ge, Pt₂Ge at 0.8 Å, Pt₂Ge at 2.5 Å, which ranks 0.18 J/m² behind: electron barrier 4.00 eV, hole barrier 4.19 eV, dipole +1.03 eV and work of separation 0.91 J/m², with a bare work function of 5.10 eV for PtGe and Ge–O nearest across (its joined cell's furthest atom, of Ge, moved 1.40 Å; less sure, for a rearranged joined cell)"], "bonding": "shortest distance across 1.96 Å (Ge–O, the film's atom first); contacts within 1.17 times their covalent radii and 0.7 Å of both atoms' shortest: Ge–O 2.1 per nm² at 1.96–1.99 Å, Pt–O 2.1 per nm² at 2.17–2.29 Å, Pt–Al 5.1 per nm² at 2.59–2.93 Å", "structure": {"cell_A": [[-9.498, 0.0, 0.0], [-4.749, -10.229, 0.0], [0.0, 0.0, 43.2]], "symbols": "O O Al Al O O Al Al O O O O Al Al O O Al Al O O O O Al Al O O Al Al O O O O Al Al O O Al Al O O O O Al Al O O Al Al O O O O Al Al O O Al Al O O O O Al Al O O Al Al O O O O Al Al O O Al Al O O O O Al Al O O Al Al O O O O Al Al O O Al Al O O O O Al Al O O Al Al O O O O Al Al O O Al Al O O O O Al Al O O Al Al O O O O Al Al O O Al Al O O O O Al Al O O Al Al O O O O Al Al O O Al Al O O O O Al Al O O Al Al O O O O Al Al O O Al Al O O O O Al Al O O Al Al O O O O Al Al O O Al Al O O Pt Pt Ge Ge Ge Ge Pt Pt Pt Pt Ge Ge Ge Ge Pt Pt Pt Pt Ge Ge Ge Ge Pt Pt Pt Pt Ge Ge Ge Ge Pt Pt Pt Pt Ge Ge Ge Ge Pt Pt Pt Pt Ge Ge Ge Ge Pt Pt Pt Pt Ge Ge Ge Ge Pt Pt Pt Pt Ge Ge Ge Ge Pt Pt Pt Pt Ge Ge Ge Ge Pt Pt", "substrate_atoms": 200, "positions_from_the_learned_potential_A": [[-6.36, -4.1, 7.16], [-5.51, -1.54, 7.16], [-4.88, -4.99, 7.57], [-6.99, -2.43, 7.57], [-8.05, -0.96, 8.08], [-8.57, -3.52, 8.08], [-7.14, -4.64, 8.85], [-9.48, -2.08, 8.85], [-5.48, -0.27, 9.3], [-6.39, -2.82, 9.3], [-8.76, -2.0, 10.58], [-7.86, -4.55, 10.58], [-7.12, -2.77, 10.96], [-4.75, -0.21, 10.96], [-5.67, -3.88, 11.67], [-6.2, -1.32, 11.67], [-9.5, -2.44, 12.38], [-7.12, -5.0, 12.38], [-7.85, -3.21, 12.73], [-8.77, -0.65, 12.73], [-6.4, -4.91, 14.08], [-5.48, -2.35, 14.08], [-4.75, -0.56, 14.43], [-7.12, -3.12, 14.43], [-8.04, -1.68, 15.14], [-8.58, -4.23, 15.14], [-7.12, -0.23, 15.85], [-9.5, -2.79, 15.85], [-5.48, -1.0, 16.21], [-6.4, -3.56, 16.21], [-8.77, -2.7, 17.55], [-7.85, -0.15, 17.55], [-7.12, -3.47, 17.91], [-4.75, -0.91, 17.91], [-5.67, -4.58, 18.6], [-6.21, -2.03, 18.6], [-9.5, -3.14, 19.32], [-7.13, -0.59, 19.32], [-7.86, -3.91, 19.69], [-8.77, -1.36, 19.7], [-6.42, -0.53, 20.98], [-5.48, -3.1, 20.99], [-4.79, -1.24, 21.42], [-7.13, -3.79, 21.39], [-8.08, -2.41, 22.2], [-8.56, -4.97, 22.15], [-7.04, -0.9, 22.95], [-9.56, -3.53, 22.71], [-5.49, -1.79, 23.09], [-6.35, -4.35, 23.1], [-11.11, -4.1, 7.16], [-0.77, -1.54, 7.16], [-9.63, -4.99, 7.57], [-2.24, -2.43, 7.57], [-3.3, -0.96, 8.08], [-3.82, -3.52, 8.08], [-2.39, -4.64, 8.85], [-4.73, -2.08, 8.85], [-0.73, -0.27, 9.3], [-1.64, -2.82, 9.3], [-4.01, -2.0, 10.58], [-3.11, -4.55, 10.58], [-2.37, -2.77, 10.96], [-9.5, -0.21, 10.96], [-10.42, -3.88, 11.67], [-1.45, -1.32, 11.67], [-4.75, -2.44, 12.38], [-2.37, -5.0, 12.38], [-3.1, -3.21, 12.73], [-4.02, -0.65, 12.73], [-11.15, -4.91, 14.08], [-10.23, -2.35, 14.08], [-9.5, -0.56, 14.43], [-2.37, -3.12, 14.43], [-3.29, -1.68, 15.14], [-3.83, -4.23, 15.14], [-2.37, -0.23, 15.85], [-4.75, -2.79, 15.85], [-0.73, -1.0, 16.21], [-11.15, -3.56, 16.21], [-4.02, -2.7, 17.55], [-3.1, -0.15, 17.55], [-2.37, -3.47, 17.91], [-9.5, -0.91, 17.91], [-10.42, -4.58, 18.6], [-1.46, -2.03, 18.61], [-4.75, -3.14, 19.32], [-2.38, -0.59, 19.34], [-3.11, -3.91, 19.69], [-4.02, -1.35, 19.71], [-1.65, -0.52, 21.04], [-10.23, -3.08, 21.0], [-9.47, -1.25, 21.41], [-2.4, -3.82, 21.39], [-3.3, -2.42, 22.17], [-3.82, -4.96, 22.19], [-2.4, -0.93, 22.84], [-4.82, -3.45, 22.76], [-10.28, -1.81, 23.11], [-11.11, -4.38, 23.1], [-6.36, -9.21, 7.16], [-5.51, -6.65, 7.16], [-4.88, -10.11, 7.57], [-6.99, -7.55, 7.57], [-8.05, -6.08, 8.08], [-8.57, -8.63, 8.08], [-7.14, -9.75, 8.85], [-9.48, -7.2, 8.85], [-5.48, -5.38, 9.3], [-6.39, -7.94, 9.3], [-8.76, -7.11, 10.58], [-7.86, -9.67, 10.58], [-7.12, -7.88, 10.96], [-4.75, -5.32, 10.96], [-5.67, -9.0, 11.67], [-6.2, -6.44, 11.67], [-9.5, -7.55, 12.38], [-7.12, -10.11, 12.38], [-7.85, -8.32, 12.73], [-8.77, -5.76, 12.73], [-6.4, -10.02, 14.08], [-5.48, -7.47, 14.08], [-4.75, -5.68, 14.43], [-7.12, -8.23, 14.43], [-8.04, -6.79, 15.14], [-8.58, -9.35, 15.14], [-7.12, -5.35, 15.85], [-9.5, -7.91, 15.85], [-5.48, -6.12, 16.21], [-6.4, -8.67, 16.21], [-8.77, -7.82, 17.55], [-7.85, -5.26, 17.55], [-7.12, -8.59, 17.91], [-4.75, -6.03, 17.91], [-5.67, -9.7, 18.61], [-6.2, -7.14, 18.6], [-9.5, -8.27, 19.31], [-7.12, -5.7, 19.31], [-7.85, -9.03, 19.69], [-8.76, -6.47, 19.68], [-6.39, -5.62, 20.99], [-5.47, -8.19, 21.0], [-4.74, -6.38, 21.4], [-7.12, -8.94, 21.39], [-8.03, -7.5, 22.14], [-8.56, -10.05, 22.17], [-7.05, -6.04, 22.72], [-9.57, -8.57, 22.81], [-5.52, -6.88, 23.12], [-6.34, -9.41, 23.12], [-11.11, -9.21, 7.16], [-10.26, -6.65, 7.16], [-9.63, -10.11, 7.57], [-11.74, -7.55, 7.57], [-3.3, -6.08, 8.08], [-13.32, -8.63, 8.08], [-11.89, -9.75, 8.85], [-4.73, -7.2, 8.85], [-10.23, -5.38, 9.3], [-11.14, -7.94, 9.3], [-4.01, -7.11, 10.58], [-12.61, -9.67, 10.58], [-11.87, -7.88, 10.96], [-9.5, -5.32, 10.96], [-10.42, -9.0, 11.67], [-10.95, -6.44, 11.67], [-4.75, -7.55, 12.38], [-11.87, -10.11, 12.38], [-12.6, -8.32, 12.73], [-4.02, -5.76, 12.73], [-11.15, -10.02, 14.08], [-10.23, -7.47, 14.08], [-9.5, -5.68, 14.43], [-11.87, -8.23, 14.43], [-3.29, -6.79, 15.14], [-13.33, -9.35, 15.14], [-11.87, -5.35, 15.85], [-4.75, -7.91, 15.85], [-10.23, -6.12, 16.21], [-11.15, -8.67, 16.21], [-4.02, -7.82, 17.55], [-3.1, -5.26, 17.55], [-11.87, -8.59, 17.91], [-9.5, -6.03, 17.91], [-10.42, -9.7, 18.59], [-10.95, -7.14, 18.59], [-4.74, -8.26, 19.32], [-11.87, -5.7, 19.3], [-12.6, -9.03, 19.69], [-4.02, -6.46, 19.69], [-11.14, -5.62, 20.97], [-10.2, -8.2, 20.97], [-9.49, -6.42, 21.39], [-11.84, -8.99, 21.42], [-12.79, -7.5, 22.13], [-13.33, -10.06, 22.19], [-11.78, -6.06, 22.69], [-4.73, -8.56, 22.77], [-10.27, -6.89, 23.07], [-11.09, -9.44, 23.08], [-5.49, -8.02, 35.82], [-10.15, -7.99, 35.81], [-1.45, -0.2, 36.04], [-12.47, -9.0, 35.41], [-11.16, -6.39, 34.36], [-6.27, -8.43, 33.59], [-3.9, -7.38, 33.5], [-2.25, -0.6, 33.45], [-11.13, -6.43, 31.87], [-4.76, -9.83, 31.88], [-11.94, -8.83, 31.81], [-2.38, -0.63, 31.03], [-5.8, -8.23, 30.23], [-12.08, -6.82, 29.44], [-8.19, -9.29, 29.38], [-12.85, -9.23, 29.42], [-5.92, -8.25, 27.86], [-10.71, -8.25, 27.66], [-1.97, -0.45, 27.72], [-13.01, -9.32, 26.94], [-11.72, -6.69, 25.91], [-6.71, -8.94, 24.98], [-4.5, -7.83, 25.36], [-2.86, -0.97, 25.47], [-7.07, -4.61, 35.82], [-2.23, -4.58, 35.81], [-7.78, -7.02, 36.04], [-4.55, -5.59, 35.41], [-3.24, -2.98, 34.36], [-7.85, -5.02, 33.59], [-5.48, -3.97, 33.5], [-8.58, -7.42, 33.45], [-3.21, -3.02, 31.87], [-6.35, -6.42, 31.88], [-4.03, -5.42, 31.81], [-8.72, -7.45, 31.03], [-7.38, -4.83, 30.23], [-4.16, -3.45, 29.46], [-9.75, -5.84, 29.35], [-4.98, -5.82, 29.42], [-7.5, -4.89, 27.77], [-2.75, -4.86, 27.72], [-8.29, -7.32, 27.7], [-5.02, -5.93, 26.92], [-3.74, -3.32, 25.92], [-8.38, -5.54, 25.4], [-5.98, -4.4, 25.32], [-8.93, -8.01, 25.4], [-8.65, -1.2, 35.82], [-3.82, -1.17, 35.81], [-9.37, -3.61, 36.04], [-6.14, -2.18, 35.41], [-9.57, -9.8, 34.36], [-9.43, -1.61, 33.59], [-7.06, -0.56, 33.5], [-10.16, -4.01, 33.45], [-9.55, -9.84, 31.87], [-7.93, -3.01, 31.88], [-5.61, -2.01, 31.81], [-10.3, -4.04, 31.03], [-8.96, -1.42, 30.23], [-5.76, -0.04, 29.44], [-1.84, -2.45, 29.38], [-6.54, -2.46, 29.4], [-9.14, -1.45, 27.87], [-4.4, -1.51, 27.75], [-9.86, -3.87, 27.6], [-6.63, -2.59, 26.87], [-10.14, -10.2, 25.86], [-10.03, -1.86, 25.08], [-7.74, -0.95, 25.47], [-10.55, -4.3, 25.33]], "relaxed_positions_A": [[-6.36, -4.1, 7.16], [-5.51, -1.54, 7.16], [-4.88, -4.99, 7.57], [-6.99, -2.43, 7.57], [-8.05, -0.96, 8.08], [-8.57, -3.52, 8.08], [-7.14, -4.64, 8.85], [-9.48, -2.08, 8.85], [-5.48, -0.27, 9.3], [-6.39, -2.82, 9.3], [-8.76, -2.0, 10.58], [-7.86, -4.55, 10.58], [-7.12, -2.77, 10.96], [-4.75, -0.21, 10.96], [-5.67, -3.88, 11.67], [-6.2, -1.32, 11.67], [-9.5, -2.44, 12.38], [-7.12, -5.0, 12.38], [-7.85, -3.21, 12.73], [-8.77, -0.65, 12.73], [-6.4, -4.91, 14.08], [-5.48, -2.35, 14.08], [-4.75, -0.56, 14.43], [-7.12, -3.12, 14.43], [-8.04, -1.68, 15.14], [-8.58, -4.23, 15.14], [-7.12, -0.23, 15.85], [-9.5, -2.79, 15.85], [-5.48, -1.0, 16.21], [-6.4, -3.56, 16.21], [-8.77, -2.7, 17.55], [-7.85, -0.15, 17.55], [-7.12, -3.47, 17.91], [-4.75, -0.91, 17.91], [-5.67, -4.59, 18.61], [-6.21, -2.03, 18.6], [-9.5, -3.15, 19.31], [-7.12, -0.59, 19.32], [-7.86, -3.92, 19.7], [-8.77, -1.36, 19.69], [-6.42, -0.53, 20.98], [-5.48, -3.11, 20.99], [-4.81, -1.25, 21.42], [-7.12, -3.8, 21.4], [-8.06, -2.42, 22.21], [-8.54, -4.97, 22.18], [-7.05, -0.91, 23.01], [-9.56, -3.52, 22.7], [-5.49, -1.79, 23.09], [-6.31, -4.36, 23.16], [-11.11, -4.1, 7.16], [-0.77, -1.54, 7.16], [-9.63, -4.99, 7.57], [-2.24, -2.43, 7.57], [-3.3, -0.96, 8.08], [-3.82, -3.52, 8.08], [-2.39, -4.64, 8.85], [-4.73, -2.08, 8.85], [-0.73, -0.27, 9.3], [-1.64, -2.82, 9.3], [-4.01, -2.0, 10.58], [-3.11, -4.55, 10.58], [-2.37, -2.77, 10.96], [-9.5, -0.21, 10.96], [-10.42, -3.88, 11.67], [-1.45, -1.32, 11.67], [-4.75, -2.44, 12.38], [-2.37, -5.0, 12.38], [-3.1, -3.21, 12.73], [-4.02, -0.65, 12.73], [-11.15, -4.91, 14.08], [-10.23, -2.35, 14.08], [-9.5, -0.56, 14.43], [-2.37, -3.12, 14.43], [-3.29, -1.68, 15.14], [-3.83, -4.23, 15.14], [-2.37, -0.23, 15.85], [-4.75, -2.79, 15.85], [-0.73, -1.0, 16.21], [-11.15, -3.56, 16.21], [-4.02, -2.7, 17.55], [-3.1, -0.15, 17.55], [-2.37, -3.47, 17.91], [-9.5, -0.91, 17.91], [-10.42, -4.59, 18.6], [-1.46, -2.03, 18.61], [-4.75, -3.14, 19.32], [-2.38, -0.59, 19.33], [-3.11, -3.92, 19.69], [-4.03, -1.36, 19.71], [-1.65, -0.51, 21.03], [-10.22, -3.09, 20.99], [-9.47, -1.25, 21.4], [-2.39, -3.84, 21.39], [-3.29, -2.42, 22.15], [-3.82, -4.96, 22.21], [-2.39, -0.93, 22.81], [-4.8, -3.43, 22.75], [-10.28, -1.79, 23.07], [-11.11, -4.36, 23.09], [-6.36, -9.21, 7.16], [-5.51, -6.65, 7.16], [-4.88, -10.11, 7.57], [-6.99, -7.55, 7.57], [-8.05, -6.08, 8.08], [-8.57, -8.63, 8.08], [-7.14, -9.75, 8.85], [-9.48, -7.2, 8.85], [-5.48, -5.38, 9.3], [-6.39, -7.94, 9.3], [-8.76, -7.11, 10.58], [-7.86, -9.67, 10.58], [-7.12, -7.88, 10.96], [-4.75, -5.32, 10.96], [-5.67, -9.0, 11.67], [-6.2, -6.44, 11.67], [-9.5, -7.55, 12.38], [-7.12, -10.11, 12.38], [-7.85, -8.32, 12.73], [-8.77, -5.76, 12.73], [-6.4, -10.02, 14.08], [-5.48, -7.47, 14.08], [-4.75, -5.68, 14.43], [-7.12, -8.23, 14.43], [-8.04, -6.79, 15.14], [-8.58, -9.35, 15.14], [-7.12, -5.35, 15.85], [-9.5, -7.91, 15.85], [-5.48, -6.12, 16.21], [-6.4, -8.67, 16.21], [-8.77, -7.82, 17.55], [-7.85, -5.26, 17.55], [-7.12, -8.59, 17.91], [-4.75, -6.03, 17.91], [-5.67, -9.71, 18.62], [-6.2, -7.14, 18.62], [-9.5, -8.27, 19.31], [-7.12, -5.7, 19.32], [-7.85, -9.03, 19.69], [-8.76, -6.47, 19.7], [-6.38, -5.63, 21.02], [-5.47, -8.18, 21.02], [-4.72, -6.39, 21.41], [-7.13, -8.95, 21.38], [-8.03, -7.51, 22.13], [-8.57, -10.06, 22.16], [-7.04, -6.05, 22.73], [-9.58, -8.59, 22.8], [-5.52, -6.91, 23.18], [-6.38, -9.41, 23.12], [-11.11, -9.21, 7.16], [-10.26, -6.65, 7.16], [-9.63, -10.11, 7.57], [-11.74, -7.55, 7.57], [-3.3, -6.08, 8.08], [-13.32, -8.63, 8.08], [-11.89, -9.75, 8.85], [-4.73, -7.2, 8.85], [-10.23, -5.38, 9.3], [-11.14, -7.94, 9.3], [-4.01, -7.11, 10.58], [-12.61, -9.67, 10.58], [-11.87, -7.88, 10.96], [-9.5, -5.32, 10.96], [-10.42, -9.0, 11.67], [-10.95, -6.44, 11.67], [-4.75, -7.55, 12.38], [-11.87, -10.11, 12.38], [-12.6, -8.32, 12.73], [-4.02, -5.76, 12.73], [-11.15, -10.02, 14.08], [-10.23, -7.47, 14.08], [-9.5, -5.68, 14.43], [-11.87, -8.23, 14.43], [-3.29, -6.79, 15.14], [-13.33, -9.35, 15.14], [-11.87, -5.35, 15.85], [-4.75, -7.91, 15.85], [-10.23, -6.12, 16.21], [-11.15, -8.67, 16.21], [-4.02, -7.82, 17.55], [-3.1, -5.26, 17.55], [-11.87, -8.59, 17.91], [-9.5, -6.03, 17.91], [-10.42, -9.7, 18.59], [-10.95, -7.14, 18.6], [-4.74, -8.26, 19.33], [-11.87, -5.71, 19.31], [-12.6, -9.03, 19.7], [-4.02, -6.47, 19.7], [-11.15, -5.63, 20.99], [-10.21, -8.2, 20.98], [-9.5, -6.43, 21.4], [-11.84, -9.01, 21.42], [-12.8, -7.51, 22.15], [-13.34, -10.07, 22.18], [-11.78, -6.06, 22.74], [-4.76, -8.59, 22.78], [-10.26, -6.89, 23.08], [-11.1, -9.44, 23.08], [-5.62, -7.84, 35.79], [-10.28, -7.8, 35.78], [-1.58, -0.01, 36.01], [-12.6, -8.81, 35.38], [-11.29, -6.2, 34.33], [-6.4, -8.24, 33.56], [-4.03, -7.19, 33.47], [-2.38, -0.42, 33.42], [-11.26, -6.24, 31.84], [-4.9, -9.64, 31.85], [-12.08, -8.64, 31.78], [-2.52, -0.45, 31.0], [-5.93, -8.05, 30.2], [-12.24, -6.64, 29.42], [-8.36, -9.12, 29.36], [-13.03, -9.05, 29.36], [-6.12, -8.1, 27.83], [-10.85, -7.99, 27.65], [-2.11, -0.28, 27.68], [-13.15, -9.1, 26.88], [-11.93, -6.48, 25.87], [-6.92, -8.94, 24.98], [-4.76, -7.68, 25.3], [-2.82, -1.05, 25.43], [-7.2, -4.43, 35.79], [-2.37, -4.39, 35.78], [-7.92, -6.83, 36.01], [-4.69, -5.4, 35.38], [-3.37, -2.79, 34.33], [-7.98, -4.83, 33.56], [-5.62, -3.78, 33.47], [-8.71, -7.24, 33.42], [-3.35, -2.83, 31.84], [-6.48, -6.23, 31.85], [-4.16, -5.23, 31.78], [-8.85, -7.26, 31.0], [-7.51, -4.64, 30.2], [-4.32, -3.29, 29.43], [-9.89, -5.63, 29.32], [-5.17, -5.67, 29.36], [-7.64, -4.74, 27.75], [-2.87, -4.68, 27.69], [-8.46, -7.17, 27.67], [-5.16, -5.77, 26.87], [-3.99, -3.21, 25.91], [-8.59, -5.37, 25.43], [-6.35, -4.26, 25.33], [-9.11, -7.85, 25.37], [-8.78, -1.02, 35.79], [-3.95, -0.98, 35.78], [-9.5, -3.42, 36.01], [-6.27, -1.99, 35.38], [-9.71, -9.61, 34.33], [-9.56, -1.42, 33.56], [-7.2, -0.37, 33.47], [-10.3, -3.83, 33.42], [-9.68, -9.65, 31.84], [-8.06, -2.82, 31.85], [-5.74, -1.82, 31.78], [-10.43, -3.86, 31.0], [-9.1, -1.23, 30.2], [-5.93, 0.16, 29.4], [-2.01, -2.29, 29.38], [-6.7, -2.27, 29.35], [-9.3, -1.25, 27.86], [-4.46, -1.3, 27.73], [-10.01, -3.65, 27.58], [-6.72, -2.38, 26.86], [-10.3, -9.98, 25.96], [-10.01, -1.74, 25.01], [-7.83, -0.77, 25.48], [-10.7, -4.12, 25.33]], "largest_force_eV_per_A": 0.06}, "run_times": ["structure search with the learned potential PET-MAD and D3 (272 atoms): 934 s on 16 vCPUs (AMD EPYC).", "r²SCAN+rVV10 potentials and edges of a bulk crystal in our DFT code (10 atoms): 8 s on 16 vCPUs (AMD EPYC).", "HSE06 band edges of a bulk crystal in our DFT code (10 atoms): 20 s on 16 vCPUs (Intel Xeon).", "r²SCAN+rVV10 relaxation of a slab in our DFT code, 5 runs (72 to 272 atoms): 91 to 1,711 s each on 16 vCPUs (AMD EPYC, Intel Xeon).", "r²SCAN+rVV10 single point of a slab in our DFT code, 2 runs (272 atoms): 725 to 795 s each on 60 vCPUs (Intel Xeon).", "r²SCAN+rVV10 single point of a slab in our DFT code, 3 runs (72 to 200 atoms): 121 to 276 s each on 16 vCPUs (AMD EPYC, Intel Xeon)."]}